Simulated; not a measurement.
{"material": "F-43m InAs(111)A on P-3m1 Ge₂Sb₂Te₅(0001)", "family": "junctions of semiconductors and insulators", "design": {"substrate": "Ge2Sb2Te5", "film": "InAs", "fit": 1}, "method": "One abrupt interface between two stoichiometric slabs in vacuum, at 0 K, with the film strained to the substrate. Indices are on the axes of each space group's standard setting. Each crystal was relaxed beforehand in r²SCAN+rVV10 in VASP. The learned potential PET-MAD ranked its faces and endings, and with D3 chose the arrangement, and but for magnetic metals and some other magnets set the film's thinning and inner displacements and each slab's far face, which DFT holds as they are. r²SCAN+rVV10 in our DFT code (PAW, 480 eV, dipole correction) relaxed up to 6 Å on each side of the interface, and the same atoms of each slab alone, for up to three pairs of endings. The values are those of the pair with the highest work of separation less the cost of its two cuts, which is the potential's less what the bare slabs gain in DFT. Band edges are those of the unstrained bulk crystals in HSE06, plus any spin–orbit shift from r²SCAN in VASP, lined up by the atoms' potentials in each slab's middle, and followed to the interface along any field there.", "check_against_measurements": {"summary": "The valence offsets were compared with published measurements on 103 pairs, whatever face was measured, and the conduction offsets on 40, many of them derived from measured gaps. They were 0.91 and 0.93 eV off (root mean square). Half of the valence offsets were within 0.38 eV, but 19 missed by over 1 eV, and the worst by 3.9 eV. Sorted afterwards, those with a face that is said to be made neutral by a partly filled plane, or with a warning of a field, did no better than predicting no change, and those with a gap of over 6 eV were about 1.2 eV off. The work and the dipole are unchecked. About a fifth of the library was added after this comparison: most of its magnets, ordered alloys and semimetals, every crystal of over 24 atoms, and those with Pr, Nd or a noble gas.", "properties": {"valence offset": {"bar": "missed, with a mean error in a change of 0.92 eV, against a bar of 0.35 and 1.76 for predicting no change", "least_change_taken_as_resolved": "0.95 eV"}, "conduction offset": {"bar": "missed, with a mean error in a change of 0.70 eV, against a bar of 0.35 and 1.42 for predicting no change", "least_change_taken_as_resolved": "0.95 eV"}}}, "known_limit": "Our DFT code often warns that a k-mesh, which is shifted off Γ, lacks the crystal's symmetry. For 107 bulk crystals with that warning, the HSE06 gaps were within 0.1 eV of VASP's. Its effect on the slabs is untested.", "warnings": ["Spin–orbit coupling may close or invert Ge₂Sb₂Te₅'s gap, which these edges don't allow for, so they may be out by a few tenths of an eV.", "Ge₂Sb₂Te₅ is a small ordered cell, which stands for a crystal whose mixed atoms are usually disordered. Its gap and band edges may differ from a random one's by a few tenths of an eV.", "Nothing tests how far the two crystals would react in time, or whether this interface could be grown. Other faces, endings or oxygen contents can give very different values."], "caution": "Some of these results are doubtful; see the notes after them.", "substrate": {"formula": "Ge2Sb2Te5", "space_group": "P-3m1", "lattice_lengths_A": [4.243, 4.243, 17.33], "face": "(0001)", "cells_in_the_ending": 1, "outer_planes_before_relaxing": "Te, Sb at 1.7 Å", "on_the_relaxed_bare_face": "each element's outermost atom lies at a depth of 0.0 Å for Te, 1.7 Å for Sb and 5.4 Å for Ge", "hse06_gap_eV": 0.33, "r2scan_rvv10_gap_without_spin_orbit_coupling_eV": 0.37, "spin_orbit_coupling_included": true, "bare_ionisation_energy_eV": 4.68, "bare_electron_affinity_eV": 4.35}, "film": {"formula": "InAs", "space_group": "F-43m", "lattice_lengths_A": [6.088, 6.088, 6.088], "face": "(111)A", "cells_in_the_ending": 4, "outer_planes_before_relaxing": "In₃, As₄ at 0.9 Å", "on_the_relaxed_bare_face": "each element's outermost atom lies at a depth of 0.0 Å for In and 0.1 Å for As", "note": "The lattice lengths are the unstrained crystal's, and the bare levels the strained film's.", "hse06_gap_eV": 0.29, "r2scan_rvv10_gap_without_spin_orbit_coupling_eV": 0.12, "spin_orbit_coupling_included": true, "bare_ionisation_energy_eV": 4.43, "bare_electron_affinity_eV": 4.14}, "fit": "4 cells of InAs(111)A on 4 of Ge₂Sb₂Te₅(0001), with [1-10] along [11-20], in 62.4 Å² and 128 atoms; the film is strained by −1.4% and −1.4% in the plane and +1.0% along its normal", "values": {"valence_offset_eV": 0.3, "conduction_offset_eV": 0.26, "work_of_separation_J_per_m2": 0.4, "shortest_distance_across_A": 3.17, "interface_dipole_eV": 0.06, "alignment": "staggered (type II), with the lower conduction edge in Ge₂Sb₂Te₅ and the higher valence edge in InAs"}, "standard_errors": {}, "definitions": {"valence_offset_eV": "The film's valence edge less the substrate's.", "conduction_offset_eV": "The film's conduction edge less the substrate's.", "work_of_separation_J_per_m2": "The energy to part the interface into two relaxed slabs, with the film still strained.", "shortest_distance_across_A": "The shortest distance between an atom of the substrate and one of the film.", "interface_dipole_eV": "How far joining raises the film's levels against the substrate's, from where a common vacuum level puts them."}, "search": ["the learned potential PET-MAD, with D3's dispersion, relaxed 32 placings of 2 pairs of endings, and has a work of separation of 0.45 J/m² for this one", "Ge₂Sb₂Te₅ ends, before relaxing and in one cell of its face, in Te, Sb at 1.7 Å", "InAs(111)A is made neutral by a partly filled outer plane, and ends, before relaxing and in 4 cells of its face, in In₃, As₄ at 0.9 Å"], "other_endings": ["in the same DFT with InAs ending in As, In₄ at 2.6 Å, which ranks 0.08 J/m² behind: valence offset −0.27 eV, conduction offset −0.32 eV, dipole +0.24 eV and work of separation 0.45 J/m², with a bare ionisation energy of 5.19 eV for InAs and As–Te nearest across (its joined cell's furthest atom, of Te, moved 1.53 Å; less sure, for charge in r²SCAN's own bands, a rearranged joined cell, a rearranged bare slab and the start of a reaction or of mixing)"], "bonding": "shortest distance across 3.17 Å (In–Te, the film's atom first); contacts within 1.17 times their covalent radii and 0.7 Å of both atoms' shortest: In–Te 4.8 per nm² at 3.17–3.19 Å", "structure": {"cell_A": [[8.487, 0.0, 0.0], [-4.243, 7.35, 0.0], [0.0, 0.0, 71.68]], "symbols": "Te Sb Te Ge Te Ge Te Sb Te Te Sb Te Ge Te Ge Te Sb Te Te Sb Te Ge Te Ge Te Sb Te Te Sb Te Ge Te Ge Te Sb Te Te Sb Te Ge Te Ge Te Sb Te Te Sb Te Ge Te Ge Te Sb Te Te Sb Te Ge Te Ge Te Sb Te Te Sb Te Ge Te Ge Te Sb Te In As As As As In In In In As As As As In In In In As As As As In In In In As As As As In In In In As As As As In In In In As As As As In In In In As As As As In In In", "substrate_atoms": 72, "positions_from_the_learned_potential_A": [[2.12, 1.23, 7.09], [0.01, 0.0, 8.79], [0.0, 2.45, 10.81], [2.12, 1.22, 12.47], [0.0, 0.0, 14.19], [0.0, 2.45, 15.91], [2.12, 1.22, 17.57], [0.0, 0.0, 19.6], [0.0, 2.45, 21.3], [2.12, 1.22, 24.41], [0.0, 0.0, 26.11], [0.0, 2.45, 28.14], [2.12, 1.22, 29.8], [0.0, 0.0, 31.52], [0.0, 2.45, 33.24], [2.12, 1.23, 34.92], [4.19, 7.31, 36.92], [-0.0, 2.46, 38.59], [0.0, 4.9, 7.09], [-2.12, 3.68, 8.79], [-2.12, 6.13, 10.81], [0.0, 4.9, 12.47], [-2.12, 3.67, 14.19], [-2.12, 6.12, 15.91], [0.0, 4.9, 17.57], [-2.12, 3.67, 19.6], [-2.12, 6.12, 21.3], [0.0, 4.9, 24.41], [-2.12, 3.67, 26.11], [-2.12, 6.12, 28.14], [0.0, 4.9, 29.8], [-2.12, 3.67, 31.52], [-2.12, 6.12, 33.24], [-0.0, 4.91, 34.92], [6.36, 3.67, 36.89], [-2.12, 6.13, 38.59], [6.37, 1.23, 7.09], [4.25, 0.0, 8.79], [4.25, 2.45, 10.81], [6.36, 1.22, 12.47], [4.24, 0.0, 14.19], [4.24, 2.45, 15.91], [6.36, 1.22, 17.57], [4.24, 0.0, 19.6], [4.24, 2.45, 21.3], [6.36, 1.22, 24.41], [4.24, 0.0, 26.11], [4.24, 2.45, 28.14], [6.36, 1.22, 29.8], [4.24, 0.0, 31.52], [4.24, 2.45, 33.24], [6.36, 1.23, 34.92], [0.05, 7.31, 36.92], [4.24, 2.46, 38.59], [4.25, 4.9, 7.09], [2.13, 3.68, 8.79], [2.12, 6.13, 10.81], [4.24, 4.9, 12.47], [2.12, 3.67, 14.19], [2.12, 6.12, 15.91], [4.24, 4.9, 17.57], [2.12, 3.67, 19.6], [2.12, 6.12, 21.3], [4.24, 4.9, 24.41], [2.12, 3.67, 26.11], [2.12, 6.12, 28.14], [4.24, 4.9, 29.8], [2.12, 3.67, 31.52], [2.12, 6.12, 33.24], [4.24, 4.9, 34.92], [2.12, 3.74, 36.92], [2.12, 6.13, 38.71], [2.15, 3.72, 64.59], [6.38, 1.25, 63.53], [2.13, 1.4, 63.22], [0.09, 4.89, 63.26], [4.14, 4.9, 63.22], [2.1, 6.34, 62.26], [-2.13, 6.19, 62.65], [-0.16, 2.42, 62.27], [4.41, 2.4, 62.27], [2.11, 6.18, 59.66], [-2.13, 6.18, 59.89], [-0.01, 2.5, 59.67], [4.24, 2.5, 59.68], [2.11, 3.73, 58.83], [-2.13, 3.73, 58.83], [-0.01, 0.05, 58.83], [4.23, 0.05, 58.83], [2.11, 3.73, 56.19], [-2.13, 3.73, 56.19], [-0.01, 0.06, 56.19], [4.23, 0.06, 56.19], [2.11, 1.28, 55.28], [6.36, 1.28, 55.28], [4.23, 4.95, 55.28], [-0.01, 4.95, 55.28], [2.11, 1.28, 52.64], [6.36, 1.28, 52.64], [4.23, 4.95, 52.64], [-0.01, 4.95, 52.64], [-2.13, 6.18, 51.73], [2.11, 6.18, 51.73], [4.23, 2.5, 51.73], [-0.01, 2.5, 51.73], [-2.13, 6.18, 49.09], [2.11, 6.18, 49.09], [4.23, 2.5, 49.09], [-0.01, 2.5, 49.09], [-2.13, 3.73, 48.18], [2.11, 3.73, 48.18], [4.23, 0.05, 48.18], [-0.01, 0.05, 48.18], [-2.13, 3.73, 45.53], [2.11, 3.74, 45.56], [4.25, 0.05, 45.56], [-0.01, 0.05, 45.56], [6.36, 1.26, 44.59], [2.12, 1.28, 44.69], [0.01, 4.96, 44.59], [4.22, 4.96, 44.59], [6.36, 0.91, 41.96], [2.11, 1.28, 42.05], [0.31, 5.14, 41.96], [3.92, 5.14, 41.96], [-2.13, 6.0, 41.72], [-0.17, 2.6, 41.72], [4.39, 2.6, 41.72]], "relaxed_positions_A": [[2.12, 1.23, 7.09], [0.01, 0.0, 8.79], [0.0, 2.45, 10.81], [2.12, 1.22, 12.47], [0.0, 0.0, 14.19], [0.0, 2.45, 15.91], [2.12, 1.22, 17.57], [0.0, 0.0, 19.6], [0.0, 2.45, 21.3], [2.12, 1.22, 24.41], [0.0, 0.0, 26.11], [0.0, 2.45, 28.14], [2.12, 1.22, 29.8], [0.0, 0.0, 31.52], [0.0, 2.45, 33.24], [2.14, 1.22, 34.9], [4.18, 7.33, 36.92], [0.02, 2.44, 38.61], [0.0, 4.9, 7.09], [-2.12, 3.68, 8.79], [-2.12, 6.13, 10.81], [0.0, 4.9, 12.47], [-2.12, 3.67, 14.19], [-2.12, 6.12, 15.91], [0.0, 4.9, 17.57], [-2.12, 3.67, 19.6], [-2.12, 6.12, 21.3], [0.0, 4.9, 24.41], [-2.12, 3.67, 26.11], [-2.12, 6.12, 28.14], [0.0, 4.9, 29.8], [-2.12, 3.67, 31.52], [-2.12, 6.12, 33.24], [0.02, 4.89, 34.91], [6.35, 3.68, 36.9], [-2.11, 6.12, 38.6], [6.37, 1.23, 7.09], [4.25, 0.0, 8.79], [4.25, 2.45, 10.81], [6.36, 1.22, 12.47], [4.24, 0.0, 14.19], [4.24, 2.45, 15.91], [6.36, 1.22, 17.57], [4.24, 0.0, 19.6], [4.24, 2.45, 21.3], [6.36, 1.22, 24.41], [4.24, 0.0, 26.11], [4.24, 2.45, 28.14], [6.36, 1.22, 29.8], [4.24, 0.0, 31.52], [4.24, 2.45, 33.24], [6.38, 1.22, 34.91], [0.02, 7.34, 36.92], [4.26, 2.44, 38.6], [4.25, 4.9, 7.09], [2.13, 3.68, 8.79], [2.12, 6.13, 10.81], [4.24, 4.9, 12.47], [2.12, 3.67, 14.19], [2.12, 6.12, 15.91], [4.24, 4.9, 17.57], [2.12, 3.67, 19.6], [2.12, 6.12, 21.3], [4.24, 4.9, 24.41], [2.12, 3.67, 26.11], [2.12, 6.12, 28.14], [4.24, 4.9, 29.8], [2.12, 3.67, 31.52], [2.12, 6.12, 33.24], [4.26, 4.89, 34.92], [2.11, 3.73, 36.93], [2.13, 6.12, 38.7], [2.17, 3.7, 64.6], [6.4, 1.23, 63.54], [2.16, 1.38, 63.24], [0.12, 4.87, 63.27], [4.16, 4.88, 63.23], [2.13, 6.33, 62.27], [-2.1, 6.17, 62.67], [-0.13, 2.4, 62.28], [4.44, 2.38, 62.28], [2.14, 6.17, 59.67], [-2.11, 6.16, 59.9], [0.01, 2.48, 59.69], [4.27, 2.48, 59.69], [2.14, 3.71, 58.84], [-2.11, 3.71, 58.84], [0.02, 0.04, 58.84], [4.26, 0.04, 58.84], [2.14, 3.71, 56.2], [-2.11, 3.71, 56.2], [0.02, 0.04, 56.2], [4.26, 0.04, 56.2], [2.14, 1.26, 55.29], [6.38, 1.26, 55.29], [4.26, 4.94, 55.29], [0.02, 4.94, 55.29], [2.14, 1.26, 52.65], [6.38, 1.26, 52.65], [4.26, 4.94, 52.65], [0.02, 4.94, 52.65], [-2.11, 6.16, 51.74], [2.14, 6.16, 51.74], [4.26, 2.49, 51.74], [0.02, 2.49, 51.74], [-2.11, 6.16, 49.1], [2.14, 6.16, 49.1], [4.26, 2.49, 49.1], [0.02, 2.49, 49.1], [-2.11, 3.71, 48.19], [2.14, 3.71, 48.19], [4.26, 0.04, 48.19], [0.02, 0.04, 48.19], [-2.13, 3.72, 45.53], [2.12, 3.72, 45.57], [4.26, 0.03, 45.57], [0.0, 0.04, 45.57], [6.37, 1.25, 44.6], [2.14, 1.26, 44.68], [0.02, 4.95, 44.6], [4.22, 4.96, 44.6], [6.39, 0.9, 41.95], [2.15, 1.25, 42.02], [0.33, 5.1, 41.95], [3.89, 5.15, 41.94], [-2.13, 5.95, 41.78], [-0.13, 2.57, 41.77], [4.43, 2.61, 41.78]], "largest_force_eV_per_A": 0.009}, "notes_on_the_results": {"warnings": ["InAs's bare levels, and so the dipole, are those of its partly filled plane, and may be far from a real surface's. So may the line-up, where the crystals hardly bond.", "r²SCAN all but closes InAs's gap, so its edges are less sure."]}, "run_times": ["structure search with the learned potential PET-MAD and D3 (128 atoms): 278 s on 16 vCPUs (Intel Xeon).", "r²SCAN+rVV10 potentials and edges of a bulk crystal in our DFT code, 2 runs (2 to 9 atoms): 4 to 9 s each on 16 vCPUs (AMD EPYC).", "HSE06 band edges of a bulk crystal in our DFT code, 2 runs (2 to 9 atoms): 6 to 17 s each on 16 vCPUs (AMD EPYC).", "r²SCAN+rVV10 relaxation of a slab in our DFT code, 5 runs (56 to 128 atoms): 57 to 464 s each on 16 vCPUs (AMD EPYC, Intel Xeon).", "r²SCAN+rVV10 single point of a slab in our DFT code, 5 runs (56 to 128 atoms): 83 to 655 s each on 16 vCPUs (AMD EPYC)."]}